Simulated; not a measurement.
{"material": "amorphous Ge₂₄Se₇₆", "family": "chalcogenide glasses", "design": {"Ge": 24, "As": 0, "Sb": 0, "Si": 0, "Ga": 0, "chalcogens": {"Se": 100}}, "nominal_atomic_percent": {"Ge": 24, "Se": 76.0}, "method": "One small cell of this glass, which a learned potential quenched from the melt. r²SCAN-D3 in the DFT code relaxed the atoms without spin, in a cell whose volume the potential had set, and HSE06 was run on the result. A gap lies between a cell's highest filled and lowest empty levels at Γ. The gap without tail states leaves about four orbitals per hundred atoms out of each band. The formation energy is from the elements' crystals, with no correction. The quench is many orders of magnitude faster than any real melt's, and the glass has no hydrogen or pores, so a deposited film may be denser or lighter. This composition may crystallise or unmix when it is really melted. In tests r²SCAN-D3 lowered the potential's resting cells by 20 to 75 meV/atom, so the potential's structures are approximate.", "check_against_measurements": "None of these values has been checked against measurements.", "atoms_in_the_cell": {"Ge": 19, "Se": 60}, "shows_crystalline_order": false, "formation_energy_ev_per_atom": -0.125, "r2scan_gap_ev": 0.972, "r2scan_gap_without_tail_states_ev": 1.727, "hse06_gap_ev": 1.548, "hse06_gap_without_tail_states_ev": 2.317, "relaxation": {"converged": true, "steps": 22, "energy_change_ev": -2.614, "largest_force_left_ev_per_angstrom": 0.057}, "structure_from_the_learned_potential": {"cubic_cell_side_angstrom": 13.749, "positions_angstrom": {"Ge": [[2.972, 12.447, 1.92], [2.133, 2.625, 6.424], [5.103, 9.897, 3.451], [8.53, 7.891, 10.821], [0.947, 0.858, 1.639], [5.839, 6.016, 10.584], [4.055, 1.646, 0.064], [13.184, 9.108, 5.133], [13.258, 7.22, 2.644], [7.293, 3.321, 8.384], [0.636, 10.407, 7.891], [7.7, 12.144, 3.825], [8.919, 0.838, 10.344], [10.342, 0.423, 4.48], [5.624, 13.298, 11.407], [1.519, 8.582, 10.468], [9.102, 4.275, 11.595], [11.054, 5.344, 0.622], [13.202, 6.712, 12.843]], "Se": [[9.055, 11.177, 9.773], [3.258, 7.844, 11.915], [13.194, 1.582, 8.606], [3.85, 1.116, 11.504], [11.104, 7.597, 13.593], [2.84, 5.128, 4.049], [6.81, 7.306, 12.305], [5.61, 12.291, 9.241], [13.488, 7.036, 10.522], [5.193, 4.026, 2.488], [8.98, 4.3, 0.235], [7.676, 0.334, 12.32], [9.088, 3.592, 5.377], [0.604, 11.096, 5.645], [7.875, 11.354, 1.586], [12.119, 9.951, 8.484], [3.537, 5.684, 11.022], [6.356, 6.71, 4.668], [12.784, 4.388, 13.063], [5.018, 11.239, 12.498], [1.289, 3.466, 4.336], [4.994, 13.583, 1.326], [6.799, 3.749, 10.801], [6.911, 9.245, 2.01], [1.891, 13.702, 3.634], [7.639, 0.994, 8.31], [6.099, 6.237, 2.391], [0.897, 7.291, 4.582], [4.425, 1.978, 6.367], [11.799, 5.32, 2.874], [11.728, 8.319, 6.86], [10.483, 2.581, 10.713], [2.11, 8.574, 8.17], [2.066, 2.743, 0.774], [13.236, 3.896, 8.247], [10.377, 12.613, 6.271], [9.237, 10.88, 5.159], [8.103, 0.717, 3.79], [9.607, 9.845, 11.648], [5.697, 3.391, 0.274], [12.425, 1.502, 1.82], [6.134, 6.785, 8.347], [0.974, 10.755, 11.3], [1.313, 12.106, 9.396], [10.058, 6.117, 10.417], [0.795, 0.705, 6.882], [7.667, 8.575, 8.707], [12.086, 9.268, 3.047], [10.591, 12.921, 10.028], [1.342, 12.767, 0.218], [5.248, 3.994, 7.334], [1.013, 7.38, 0.764], [5.499, 11.887, 4.666], [11.662, 13.217, 2.721], [11.164, 2.518, 5.246], [3.115, 10.103, 2.164], [4.919, 10.291, 10.336], [9.15, 4.545, 7.526], [1.796, 4.332, 8.036], [4.608, 8.208, 5.081]]}}, "structure_relaxed_by_dft": {"cubic_cell_side_angstrom": 13.749, "positions_angstrom": {"Ge": [[3.385, 12.452, 1.715], [2.025, 2.568, 6.798], [5.476, 9.845, 3.473], [8.623, 7.863, 10.965], [1.241, 0.799, 1.696], [5.784, 6.018, 11.105], [4.212, 1.887, 13.642], [13.034, 9.023, 4.866], [13.317, 7.2, 2.414], [7.265, 3.593, 8.553], [0.158, 10.454, 7.792], [7.872, 12.26, 3.401], [8.855, 0.807, 10.243], [10.345, 0.582, 4.424], [5.506, 13.409, 11.211], [1.475, 8.648, 10.338], [9.036, 4.164, 11.731], [11.128, 5.2, 0.563], [13.253, 6.584, 12.709]], "Se": [[8.519, 11.134, 10.274], [3.304, 8.276, 11.824], [12.893, 1.584, 8.707], [3.776, 1.266, 11.36], [11.184, 7.472, 13.546], [3.199, 4.83, 4.477], [7.033, 7.308, 12.608], [5.707, 12.592, 8.976], [13.711, 6.842, 10.434], [5.132, 3.582, 3.818], [8.981, 4.235, 0.368], [7.548, 0.455, 12.169], [8.902, 3.823, 5.292], [0.195, 11.1, 5.528], [7.745, 11.198, 1.29], [11.706, 9.678, 8.245], [3.653, 5.945, 12.129], [6.83, 6.744, 4.475], [12.735, 4.269, 12.836], [5.091, 11.263, 12.132], [1.455, 3.306, 4.606], [5.272, 13.737, 0.957], [6.718, 3.696, 11.024], [7.518, 9.128, 2.433], [2.453, 13.656, 3.553], [7.68, 1.257, 8.219], [6.101, 5.357, 2.67], [0.914, 7.362, 4.352], [4.326, 1.972, 6.915], [12.024, 5.212, 2.748], [11.771, 7.989, 6.63], [10.442, 2.435, 10.92], [1.851, 8.78, 8.019], [2.229, 2.773, 0.851], [12.977, 3.845, 8.153], [9.985, 12.792, 6.185], [9.608, 11.097, 4.598], [8.258, 0.825, 3.28], [9.772, 9.739, 11.799], [5.615, 3.717, 0.014], [12.744, 1.474, 1.936], [5.908, 6.833, 8.885], [0.437, 10.648, 11.139], [0.722, 12.159, 9.334], [9.88, 5.926, 10.383], [0.433, 0.738, 6.901], [7.474, 8.692, 9.064], [11.989, 9.146, 2.735], [10.221, 12.689, 9.704], [1.567, 12.717, 0.217], [5.139, 4.14, 7.566], [1.079, 7.306, 0.576], [5.798, 11.939, 4.535], [11.877, 13.253, 2.922], [11.016, 2.75, 5.1], [3.701, 10.11, 1.914], [4.461, 10.718, 9.879], [9.025, 4.808, 7.409], [1.538, 4.15, 8.504], [4.98, 8.083, 5.006]]}}, "run_times": ["a learned potential's quench at 0.5 K/ps in LAMMPS, 4 melts to a run, 4 runs (400 atoms): 5,751 to 5,779 s each on 4 vCPUs (AMD EPYC).", "a learned potential's quench of 6 small cells in LAMMPS (79 atoms): 156 s on 4 vCPUs (Intel Xeon).", "r²SCAN-D3 relaxation, 6 runs (79 to 80 atoms): 109 to 362 s each on 16 vCPUs (AMD EPYC, Intel Xeon).", "r²SCAN-D3 single point, 6 runs (79 to 80 atoms): 12 to 24 s each on 16 vCPUs (AMD EPYC, Intel Xeon).", "HSE06 single point, 6 runs (79 to 80 atoms): 32 to 70 s each on 16 vCPUs (AMD EPYC, Intel Xeon)."]}